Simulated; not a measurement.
{"reaction": "TaH2Cl3 + BH3 → TaH3Cl2 + BH2Cl", "what": "Exchange of ligands in the gas: Cl on Ta changes places with H on the B of BH3.", "about": "One reaction of two uncharged molecules in the gas. The first is a precursor for atomic layer or chemical vapour deposition, a fragment of one or the product of its earlier exchanges, and the other a co-reactant, etchant, by-product or radical that it may meet. Such reactions run where doses overlap, and are only analogues of those on a surface. The reaction was listed by rule, so the same pair may react faster in another way, and its molecules may never have been made. Each is taken as a monomer, though some, such as BH3 and many of Al's, dimerise. Formulas show which atoms are joined, and no multiple bonds.", "method": {"program": "PySCF 2.15.1, in Gaussian basis sets with density fitting. Elements beyond Kr have scalar-relativistic core potentials, and lighter ones no relativity.", "search": "The learned potential OrbMol-v2 searched each molecule's shapes, conformers and spins. It sought the path from random guesses with the bonds half made, and by drawing the free molecules together, and followed each saddle down on both sides. Isomers of one complex are taken to interconvert freely.", "structures": "The lowest few forms of each molecule and the lowest path's saddles were relaxed in ωB97X-D3(BJ), in def2-TZVP with def2-SVP on C and H. So were that path's intermediates, and the reactants' complex and the deepest one where the potential binds them by over 34 kJ/mol, in one whole spin. That functional also gave the harmonic vibrations (by finite differences), the dipoles, the Mayer bond orders and the Hirshfeld charges, whose free atoms are spherical, spin-restricted Hartree–Fock ones.", "energies": "Single points on those structures in def2-TZVPD, with no counterpoise correction. ωB97M-V is the main method, and each molecule has the spin that is lowest in it. Open shells are unrestricted, and so is a singlet saddle, pair's complex or molecule with a partly filled d shell, where ωB97X-D3(BJ) finds that lower. Those states were tested for stability only in that functional, from which the others start. The d⁰ molecules of Cr, Ru and Os were tested too, unless a doubt says otherwise, but are taken as open shells only where all four functionals prefer that by 8 kJ/mol or more, since exact exchange favours it. Other singlet molecules are restricted and untested. r²SCAN has no exact exchange, and usually puts barriers too low. Spin–orbit coupling is left out, but for the levels of free O, OH and halogen atoms, which are from separate first-order PBE0 runs in our DFT code.", "CCSD(T)": "On restricted Hartree–Fock orbitals with a frozen core, in def2-TZVPP, plus MP2's change on going to def2-QZVPP. It isn't extrapolated to a complete basis. Transition metals' outer s and p shells, and the d shells of Ga to Br and In to I, are correlated in these valence bases with no counterpoise correction, which overbinds their saddles and complexes (by up to 26 kJ/mol, or 39%, in a few tests in MP2).", "thermal_terms": "Ideal gases at 1 bar, of rigid rotors with unscaled harmonic vibrations, each in one conformer. The entropy of modes under about 100 cm⁻¹ is damped by Grimme's formula. All the methods share these terms.", "rates": "Transition-state theory from the free reactants over each saddle, with Eckart's tunnelling. That is in series with their meeting, as hard spheres 5 Å across, and with the products' parting, by detailed balance with such a meeting (or for a single product, with its falling apart at kT/h). They're forward rates, in the limit of high pressure, with any complex in a steady state. An error of 10 kJ/mol changes one eightfold at 300 °C. The shared entropies' error can be tenfold too, and isn't in the spread."}, "known_errors": ["Against measurements on small molecules, ωB97M-V missed three of our five marks. Its reaction enthalpies are off by 7 kJ/mol on average (8%) in 27 cases with no transition metal, which passed, and by 20 (24%) in 14 with one, which missed. Its 16 rates of abstraction are off threefold on average, which passed. Its 12 other rates are off twentyfold, and their changes between like cases by 106%, which missed. The worst are its only two of transition metals: Ti(NMe2)4 with NH3 is ten million times too slow, for no known reason, and Fe(CO)4 with H2, which changes spin, 20,000 times too fast. Its 20 activation energies are off by 7 kJ/mol (42%), which missed. In that order CCSD(T), which lacks that Ti case, is off by 6%, 16%, elevenfold, eightfold and 21%. Four more cases have no calculated rate. Nearly all the rates are of silanes and germanes, and none is of Mo, W, Ru, Rh or Ir, nor of an exchange between centres, a silylation, an addition to an oxo or a transfer of O.", "In 47 random cases with a rate, most of them small, a separate search from other random starts gave one over ten times higher in 1 (2%), by 300,000 times, and over ten times lower in 2.", "DFT refines only the potential's lowest saddle for a stage, unless that fails. "], "molecules": {"TaH2Cl3": {"spin": "singlet", "reacting_bonds": ["Ta–Cl 2.28 Å, order 1.21"], "charges_e": ["Ta +0.57"], "dipole_D": 0.38, "symmetry_number": 2}, "BH3": {"spin": "singlet", "reacting_bonds": ["B–H 1.20 Å, order 0.98"], "charges_e": ["B +0.18"], "dipole_D": 0.0, "symmetry_number": 6}, "TaH3Cl2": {"spin": "singlet", "reacting_bonds": ["Ta–H 1.73 Å, order 0.95"], "charges_e": ["Ta +0.52"], "dipole_D": 1.25, "symmetry_number": 2}, "BH2Cl": {"spin": "singlet", "reacting_bonds": ["B–Cl 1.74 Å, order 1.32"], "charges_e": ["B +0.17"], "dipole_D": 0.64, "symmetry_number": 2}}, "reaction_enthalpy_at_298_K_kJ_mol": {"ωB97M-V": 45.6, "PW6B95-D3(BJ)": 53.2, "PBE0-D3(BJ)": 48.9, "r²SCAN-D4": 58.1, "CCSD(T)": 49.0, "range": "12.5 kJ/mol, 25% of their mean size", "signs": "agree"}, "of_which_zero_point_kJ_mol": -1.2, "reaction_entropy_at_298_K_J_mol_K": 21.9, "ωB97M-V_reaction_free_energy_at_1_bar_kJ_mol": {"100 °C": 37.3, "200 °C": 34.8, "300 °C": 32.4, "400 °C": 29.9}, "paths": [{"whole_spin": "singlet", "tries": 64, "path": "The lowest found. A lower one may exist.", "stages": [{"no_barrier": "On the potential the free reactants can fall together into an intermediate with both the old and the new bonds with no barrier. ωB97X-D3(BJ) single points at 23 places on that approach, from +1 to -91 kJ/mol over those molecules in their lowest spins, show none over 4 kJ/mol, though one between two of them wouldn't show, and that functional and basis tend to bind more than ωB97M-V does."}, {"no_barrier": "On the potential the free products can fall together into an intermediate with both the old and the new bonds with no barrier. ωB97X-D3(BJ) single points at 22 places on that approach, from +0 to -182 kJ/mol over those molecules in their lowest spins, show none over 4 kJ/mol, though one between two of them wouldn't show, and that functional and basis tend to bind more than ωB97M-V does."}], "lowest_complexes_found": [{"what": "the reactants' complex", "enthalpy_over_the_free_reactants_at_298_K_kJ_mol": {"ωB97M-V": -168.9, "PW6B95-D3(BJ)": -185.6, "PBE0-D3(BJ)": -191.0, "r²SCAN-D4": -184.8, "range": "22.1 kJ/mol, 12% of their mean size", "signs": "agree"}, "entropy_at_298_K_J_mol_K": -158.5, "parting": ["Ta–Cl 2.29 Å, order 1.18", "B–H 1.27 Å, order 0.60"], "forming": ["Ta–H 1.99 Å, order 0.34", "B–Cl 3.37 Å, order 0.00"], "other_bonds_between_the_two": ["Ta–B 2.22 Å, order 0.65", "Ta–H 2.08 Å, order 0.28", "H–B 1.27 Å, order 0.60"], "charge_on_the_first_reactants_atoms_e": 0.07}, {"what": "an intermediate with both the old and the new bonds", "enthalpy_over_the_free_reactants_at_298_K_kJ_mol": {"ωB97M-V": -84.3, "PW6B95-D3(BJ)": -97.2, "PBE0-D3(BJ)": -101.1, "r²SCAN-D4": -90.2, "range": "16.8 kJ/mol, 18% of their mean size", "signs": "agree"}, "entropy_at_298_K_J_mol_K": -159.1, "parting": ["Ta–Cl 2.60 Å, order 0.45", "B–H 1.27 Å, order 0.64"], "forming": ["Ta–H 2.02 Å, order 0.31", "B–Cl 1.88 Å, order 0.90"], "other_bonds_between_the_two": ["Ta–B 2.33 Å, order 0.39", "Ta–H 2.02 Å, order 0.31"], "charge_on_the_first_reactants_atoms_e": 0.06}]}], "rates": {"no_saddle": "The methods enter only by the reaction's free energy, so their agreement says nothing of the rate's error.", "°C": [100, 200, 300, 400], "log10_rate_constant_cm3_per_molecule_and_s": {"ωB97M-V": [-14.7, -13.3, -12.3, -11.6], "PW6B95-D3(BJ)": [-15.7, -14.1, -13.0, -12.2], "PBE0-D3(BJ)": [-15.1, -13.6, -12.6, -11.9], "r²SCAN-D4": [-16.4, -14.6, -13.5, -12.6], "CCSD(T)": [-15.2, -13.6, -12.6, -11.9], "range": [1.7, 1.3, 1.2, 1.0]}, "ωB97M-V_log10_chance_per_collision": [-5.5, -4.1, -3.2, -2.6], "ωB97M-V_limited_at_300_°C_by": "the products' parting, so this is only a ceiling, and the need to line up can make the real rate far lower"}, "doubts": ["Some of these results are doubtful; see the notes after them."], "notes_on_the_results": {"doubts": ["At 100 °C and 1 bar a complex's free energy in ωB97M-V is 110 kJ/mol under both the free reactants' and the products'. So once collisions have cooled it the pair can be held there, and the products may come far more slowly than this rate, which counts only free reactants."]}, "run_times": ["search over shapes, conformers and spins, with the learned potential OrbMol-v2, 4 runs (4 to 6 atoms): 12 to 31 s each on 4 vCPUs (AMD EPYC).", "ωB97X-D3(BJ) relaxations and vibrations, and single points in four functionals, in PySCF, 3 runs (6 atoms): 126 to 275 s each on 8 vCPUs (Intel Xeon).", "search for forms with the ligands in other places, with the learned potential OrbMol-v2, 2 runs (6 atoms): 18 to 31 s each on 4 vCPUs (AMD EPYC, Intel Xeon).", "ωB97X-D3(BJ) relaxations and vibrations, and single points in four functionals, in PySCF, 3 runs (4 to 6 atoms): 14 to 171 s each on 4 vCPUs (AMD EPYC).", "search for a reaction's path, with the learned potential OrbMol-v2 (10 atoms): 211 s on 16 vCPUs (AMD EPYC).", "ωB97X-D3(BJ) single points along a path, in PySCF, 2 runs (10 atoms): 163 to 169 s each on 8 vCPUs (AMD EPYC, Intel Xeon).", "ωB97X-D3(BJ) relaxation of a complex, its vibrations, and single points in four functionals, in PySCF, 2 runs (10 atoms): 403 to 626 s each on 8 vCPUs (AMD EPYC).", "CCSD(T) in a triple-zeta basis, and MP2 in that and a quadruple-zeta one, in PySCF, 2 runs (6 atoms): 83 to 424 s each on 8 vCPUs (AMD EPYC).", "CCSD(T) in a triple-zeta basis, and MP2 in that and a quadruple-zeta one, in PySCF, 2 runs (4 atoms): 5 to 42 s each on 4 vCPUs (AMD EPYC)."]}